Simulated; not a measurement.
{"series": "Adsorption of OH on α-Al₂O₃(0001)", "what_changes": "how the surface is ended", "about": "These values are gathered from the members' own records, and the series may have further members that aren't given here. A pair of members is compared in the methods that have both. The methods disagree on it if two put it in opposite orders, each by more than any stated margin, and it's otherwise too close to tell if one is within that margin. Signs are counted likewise. A percentage is null where the mean size is within the margin. Agreement between methods doesn't show that they're right.", "quantities": [{"quantity": "adsorption energy, in eV", "methods_and_checks": ["Plane-wave PAW DFT, with one adsorbate in a periodic slab's cell. A learned potential proposed the poses, r²SCAN+rVV10 relaxed the best, and the other functionals took its lowest structure, which they relaxed again on metals and left as it was elsewhere, so another form may be lower in them. Each value is for the lowest structure found in which the adsorbate stays whole, counted from the clean slab and the free adsorbate, and is negative for binding. A member that reacted in every start, or in effect in its lowest structure, is missing. Reactions weren't searched for and no barrier was calculated, so a member with no remark on a lower product may be only metastable too. Members can also differ in their cell, as each one's coverage shows, and unlike surfaces in their slab's thickness and in how fully they're ended."], "members": [{"member": "bare α-Al₂O₃(0001)", "note": "0.7 per nm²; O bonded to the surface's Al at 1.73 Å; its class is unchecked against measurements", "r²SCAN+rVV10": -2.11, "rev-vdW-DF2": -2.39, "RPBE-D3": -2.2, "HSE06-D3": -1.66, "ωB97M-V": -1.48}, {"member": "chlorinated α-Al₂O₃(0001), with 5.1 terminal Cl and 5.1 bridging OH per nm²", "note": "0.7 per nm²; O bonded to the surface's Al at 1.77 Å; its class is unchecked against measurements", "r²SCAN+rVV10": -1.36, "rev-vdW-DF2": -1.58, "RPBE-D3": -1.23, "HSE06-D3": -1.13, "ωB97M-V": -1.06}, {"member": "fluorinated α-Al₂O₃(0001), with 15.3 bridging F per nm²", "note": "0.7 per nm²; no bond to the surface; its class is unchecked against measurements", "r²SCAN+rVV10": -0.15, "rev-vdW-DF2": -0.11, "RPBE-D3": -0.13, "HSE06-D3": -0.12, "ωB97M-V": -0.12}, {"member": "fluorinated α-Al₂O₃(0001), with 5.1 terminal F and 5.1 bridging F per nm²", "note": "0.7 per nm²; O bonded to the surface's Al at 1.92 Å; its class is unchecked against measurements", "r²SCAN+rVV10": -1.08, "rev-vdW-DF2": -1.08, "RPBE-D3": -0.88, "HSE06-D3": -0.82, "ωB97M-V": -0.85}, {"member": "hydroxylated α-Al₂O₃(0001), with 15.3 bridging OH per nm²", "note": "0.7 per nm²; hydrogen-bonded; the search also met a lower product of a reaction, at -1.02 eV in r²SCAN+rVV10; its class is unchecked against measurements", "r²SCAN+rVV10": -0.61, "rev-vdW-DF2": -0.66, "RPBE-D3": -0.57, "HSE06-D3": -0.53, "ωB97M-V": -0.5}, {"member": "hydroxylated α-Al₂O₃(0001), with 5.1 terminal OH and 5.1 bridging OH per nm²", "note": "0.7 per nm²; O bonded to the surface's Al at 1.75 Å, hydrogen-bonded, with 1 O–H bond of the slab opened; the search also met a lower product of a reaction, at -1.47 eV in r²SCAN+rVV10; its class is unchecked against measurements; its own record has a doubt", "r²SCAN+rVV10": -1.33, "rev-vdW-DF2": -1.61, "RPBE-D3": -1.31, "HSE06-D3": -0.86}], "agreement": {"margin": 0.05, "all methods": {"on_each_member's_sign": {"agree": 6, "disagree": 0}, "on_each_pair's_order": {"agree": 13, "disagree": 1, "too_close_to_tell": 1}}, "rev-vdW-DF2 against r²SCAN+rVV10": {"on_each_member's_sign": {"agree": 6, "disagree": 0}, "on_each_pair's_order": {"agree": 14, "disagree": 0, "too_close_to_tell": 1}, "mean_difference": -0.132, "mean_absolute_difference_as_percent_of_the_mean_size": 13.1, "mean_absolute_difference_in_changes_between_members_as_percent_of_their_mean_size": 21.2}, "RPBE-D3 against r²SCAN+rVV10": {"on_each_member's_sign": {"agree": 6, "disagree": 0}, "on_each_pair's_order": {"agree": 14, "disagree": 0, "too_close_to_tell": 1}, "mean_difference": 0.0533, "mean_absolute_difference_as_percent_of_the_mean_size": 7.5, "mean_absolute_difference_in_changes_between_members_as_percent_of_their_mean_size": 14.6}, "HSE06-D3 against r²SCAN+rVV10": {"on_each_member's_sign": {"agree": 6, "disagree": 0}, "on_each_pair's_order": {"agree": 13, "disagree": 0, "too_close_to_tell": 2}, "mean_difference": 0.253, "mean_absolute_difference_as_percent_of_the_mean_size": 22.9, "mean_absolute_difference_in_changes_between_members_as_percent_of_their_mean_size": 27.2}, "ωB97M-V against r²SCAN+rVV10": {"on_each_member's_sign": {"agree": 5, "disagree": 0}, "on_each_pair's_order": {"agree": 10, "disagree": 0}, "mean_difference": 0.26, "mean_absolute_difference_as_percent_of_the_mean_size": 24.5, "mean_absolute_difference_in_changes_between_members_as_percent_of_their_mean_size": 29.8}}}]}